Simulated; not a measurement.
{"property": "segregation of a dopant, solute or vacancy to a planar fault", "host": "IrAl", "host_structure": "B2", "fault": "antiphase boundary on (1 1 0), with a shift of 1/2[1 -1 1]", "guest": "Ti on a site of Al", "series": ["Guests on sites of Al at the antiphase boundary on (1 1 0), with a shift of 1/2[1 -1 1] in B2 IrAl"], "definition": "A segregation energy is that of the cell with the guest at a site, less that with it at the reference, 11.7 Å from the fault's middle. A negative one means that the fault binds the guest. As the clean fault relaxed, its two sides moved 0.7 Å sideways from the ideal structure's.", "method": "r²SCAN, with plane waves and PAW, in a fixed periodic cell of 132 sites, in which the faults lie 23 Å apart and the guest 8.5 Å from its images. The learned potential PET-MAD, which knows no charge, relaxed 15 starts, with the guest or its neighbours pushed off each site. r²SCAN relaxed every atom, from each ideal site, keeping each start's symmetry. The plane waves faded out smoothly about a cutoff of 570 eV, with Gaussian smearing of 0.2 eV, and energies are taken to zero width. It was relaxed on 3×3×1 k-points, and its energy is on 9×8×2. The DFT code's search for lower electronic states ran on each final structure, on the coarser mesh, and included magnetic ones. PBEsol and RPBE repeated the main sites as single points on r²SCAN's structures, at 330 and 330 eV. The structures were scaled by 0.999 for PBEsol and 1.013 for RPBE, which brings the pure host to that functional's own volume. There is no spin–orbit coupling, and no vibration or temperature. Neighbours are listed out to 3.16 Å, or to 1.22 times the nearest one's distance if that is more.", "known_errors": "These segregation energies haven't been checked against measurements. Wider or longer cells, or denser k-meshes, moved the energies of ten substitutional solutes in nonmagnetic elemental metals by 0.005 eV (5%) on average, and at most by 0.02. Larger cells weren't tried in compounds. A search with three times the starts and no symmetry changed one of 13 cases drawn at random, none of them an interstitial, by over 0.01 eV. That was Ni in TiN, by 0.06, which can leave its site in several directions. A metal's expansion is an estimate, corrected by the finer mesh's stress and a guessed stiffness, and can differ by 0.05 Å from its relaxed structure's.", "segregation_energy_on_the_site_nearest_the_fault's_middle_eV": {"r2SCAN": -0.377, "PBEsol": -0.313, "RPBE": -0.296}, "agreement": "The methods agree on the sign. They span 0.081, or 25% of their mean size.", "sites": [{"height_ang": 1.06, "segregation_energy_eV": {"r2SCAN": -0.377, "PBEsol": -0.313, "RPBE": -0.296}, "r2SCAN": {"without_the_guest": {"neighbours_ang": "1 Ir at 2.554, 2 Ir at 2.563, 2 Ir at 2.625, 2 Ir at 2.670, 2 Al at 2.826, 1 Al at 2.950, 2 Al at 2.994, 1 Al at 3.061", "bader_charge_e": 2.23}, "neighbours_ang": "1 Ir at 2.538, 2 Ir at 2.551, 2 Ir at 2.649, 2 Ir at 2.694, 2 Al at 2.851, 1 Al at 2.991, 2 Al at 3.002, 1 Al at 3.065", "move_off_the_site_ang": 0.03, "bader_charge_e": 1.59, "segregation_on_the_coarser_mesh_eV": -0.396}}, {"height_ang": 3.19, "segregation_energy_eV": {"r2SCAN": -0.37, "PBEsol": -0.335, "RPBE": -0.312}, "r2SCAN": {"without_the_guest": {"neighbours_ang": "2 Ir at 2.535, 2 Ir at 2.590, 2 Ir at 2.597, 2 Ir at 2.641, 1 Al at 2.950, 2 Al at 2.994, 1 Al at 2.999, 1 Al at 3.018, 1 Al at 3.061", "bader_charge_e": 2.32}, "neighbours_ang": "2 Ir at 2.540, 4 Ir at 2.606, 2 Ir at 2.676, 1 Al at 2.961, 2 Al at 3.003, 1 Al at 3.012, 2 Al at 3.045", "move_off_the_site_ang": 0.02, "bader_charge_e": 1.62, "segregation_on_the_coarser_mesh_eV": -0.393}}, {"height_ang": 5.33, "segregation_energy_eV": {"r2SCAN": -0.125}, "r2SCAN": {"without_the_guest": {"neighbours_ang": "2 Ir at 2.547, 4 Ir at 2.593, 2 Ir at 2.616, 3 Al at 2.993, 1 Al at 2.999, 1 Al at 3.005, 1 Al at 3.018", "bader_charge_e": 2.33}, "neighbours_ang": "2 Ir at 2.558, 4 Ir at 2.605, 2 Ir at 2.639, 3 Al at 3.004, 1 Al at 3.009, 2 Al at 3.022", "move_off_the_site_ang": 0.01, "bader_charge_e": 1.62, "segregation_on_the_coarser_mesh_eV": -0.138}}, {"height_ang": 9.57, "segregation_energy_eV": {"r2SCAN": -0.012}, "r2SCAN": {"without_the_guest": {"neighbours_ang": "2 Ir at 2.579, 6 Ir at 2.593, 4 Al at 2.994, 2 Al at 3.000", "bader_charge_e": 2.33}, "neighbours_ang": "2 Ir at 2.593, 4 Ir at 2.605, 2 Ir at 2.613, 4 Al at 3.005, 2 Al at 3.013", "move_off_the_site_ang": 0.0, "bader_charge_e": 1.61, "segregation_on_the_coarser_mesh_eV": -0.01}}, {"height_ang": 11.69, "role": "the reference", "stands_at_eV": 0.0, "r2SCAN": {"without_the_guest": {"neighbours_ang": "4 Ir at 2.588, 4 Ir at 2.593, 4 Al at 2.993, 2 Al at 2.998", "bader_charge_e": 2.33}, "neighbours_ang": "8 Ir at 2.604, 4 Al at 3.005, 2 Al at 3.011", "move_off_the_site_ang": 0.0, "bader_charge_e": 1.61}}], "relaxation_volume_at_the_reference_from_the_cell's_pressure_r2SCAN_ang3": 3.3, "clean_fault_r2SCAN": {"energy_mJ_per_m2": 576, "expansion_along_the_normal_ang": 0.19, "volume_for_each_site_ang3": 13.52}, "perfect_crystal_r2SCAN": {"space_group": "Pm-3m (221)", "unstrained_cell_to_which_the_indices_refer": {"a_ang": 2.994, "b_ang": 2.994, "c_ang": 2.994, "alpha": 90.0, "beta": 90.0, "gamma": 90.0}, "bulk_modulus_at_fixed_shape_and_sites_GPa": 250}, "structures_r2SCAN": {"about": "The atoms are those nearest the guest, in Å from it, with z along the fault's normal.", "cell_ang": [[0.0, 8.467, 0.0], [-8.981, 0.0, 0.0], [-1.497, 0.723, 23.471]], "at_a_height_of_1.06_ang": ["Ti 0.000 0.000 0.000", "Ir -0.001 1.148 -2.263", "Ir -1.499 -2.060 0.112", "Ir 1.503 -2.060 0.110", "Ir -1.500 2.179 0.104", "Ir 1.503 2.178 0.104", "Ir -1.502 -0.043 2.236", "Ir 1.505 -0.043 2.236", "Al 1.522 -0.939 -2.219", "Al -1.524 -0.940 -2.219", "Al 0.001 2.071 2.158", "Al -3.000 0.028 0.020", "Al 3.003 0.028 0.019", "Al 0.002 -2.170 2.165", "Ir -0.001 -3.078 -2.276", "Ir 2.996 1.156 -2.274", "Ir -2.996 1.155 -2.274", "Al 0.002 -4.213 0.019", "Al -2.997 2.069 2.160", "Al 2.999 2.070 2.160", "Al 1.502 3.316 -2.191", "Al -1.503 3.316 -2.191", "Al -2.996 -2.167 2.164", "Al 2.998 -2.167 2.163", "Al 0.001 -0.064 4.295", "Ir -0.001 -0.846 -4.398", "Al 1.502 1.269 -4.323", "Al -1.503 1.270 -4.324"], "at_the_reference": ["Ti 0.000 0.000 0.000", "Ir -1.506 -0.003 2.124", "Ir 1.506 0.003 -2.124", "Ir 1.506 -0.003 2.124", "Ir -1.506 0.003 -2.124", "Ir 1.507 -2.125 0.001", "Ir 1.507 2.125 0.000", "Ir -1.507 -2.125 0.000", "Ir -1.507 2.125 -0.001", "Al 3.004 0.000 0.000", "Al -3.004 0.000 0.000", "Al 0.001 -2.121 -2.130", "Al -0.001 2.121 2.130", "Al -0.001 -2.128 2.130", "Al 0.001 2.128 -2.130", "Al 0.000 4.234 0.000", "Al 2.997 2.116 2.128", "Al -2.997 -2.116 -2.128", "Al 2.998 -2.116 -2.128", "Al -2.998 2.116 2.128", "Al 2.997 -2.123 2.128", "Al -2.997 2.123 -2.128", "Al 2.998 2.123 -2.128", "Al -2.998 -2.123 2.128", "Al -0.001 -0.009 4.253", "Al 0.001 0.009 -4.253"]}, "run_times": ["r²SCAN relaxation of the perfect crystal, in the DFT code (2 atoms): 17 s on 8 vCPUs (AMD EPYC).", "a search of a boundary's structures on the learned potential PET-MAD (22 atoms): 32 s on 16 vCPUs (AMD EPYC).", "r²SCAN relaxation of a fault, with single points of it and of the perfect crystal, in the DFT code (22 atoms): 722 s on 16 vCPUs (AMD EPYC).", "a search of a guest's sites and forms on the learned potential PET-MAD (132 atoms): 50 s on 16 vCPUs (AMD EPYC).", "r²SCAN runs of the wide cell without a guest, in the DFT code, 2 runs (132 atoms): 236 to 1,190 s each on 16 vCPUs (AMD EPYC, Intel Xeon).", "r²SCAN relaxation and single point of a guest at one site, in the DFT code, 4 runs (132 atoms): 791 to 1,970 s each on 32 vCPUs (AMD EPYC, AMD EPYC 9755, Intel Xeon).", "r²SCAN relaxation and single point of a guest at one site, in the DFT code (132 atoms): 1,535 s on 16 vCPUs (AMD EPYC).", "PBEsol search for the perfect crystal's volume, in the DFT code (2 atoms): 5 s on 8 vCPUs (AMD EPYC).", "PBEsol single points on r²SCAN's structures, in the DFT code, 3 runs (132 atoms): 466 to 786 s each on 16 vCPUs (AMD EPYC 9755, Intel Xeon 6975P-C).", "RPBE search for the perfect crystal's volume, in the DFT code (2 atoms): 6 s on 8 vCPUs (AMD EPYC).", "RPBE single points on r²SCAN's structures, in the DFT code, 3 runs (132 atoms): 685 to 1,049 s each on 16 vCPUs (AMD EPYC 9755)."]}